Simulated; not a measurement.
{"formula": "Sr3Pt2O6", "space_group": "C2/c", "property": "effective masses", "method": {"name": "r²SCAN without spin–orbit coupling or phonons, as the bare bands' conductivity masses, averaged over each edge's carriers at 300 K", "program": "The DFT code and BoltzTraP2 26.3.1"}, "notes": ["A carrier's mass is the harmonic mean over directions.", "The distance to the next band is the least at one k-point, among the states within 0.1 eV of the edge.", "Spin–orbit coupling on its heavy atoms can change the masses markedly.", "Values are capped at 50 mₑ. A heavier mass is only rough, and the interpolation's noise can make it far too light.", "Coordinates of k are in the reciprocal axes of the conventional cell.", "The remaining notes are on the crystal's structure and ground state.", "In our tests on compounds of Rh, Ir, Pd, Pt or Au with oxygen or a halogen, the gap in r²SCAN was typically 30 to 50% narrower than HSE06's, which may itself be too wide."], "caution": "Some of these results are doubtful; see the notes after them.", "structure": {"cell": {"a": 9.511, "b": 9.869, "c": 6.77, "beta": 90.96}, "sites": [["Sr", "4e", 0, 0.5913, 0.25], ["Sr", "8f", 0.1826, 0.075, 0.6258], ["Pt", "4c", 0.25, 0.25, 0], ["Pt", "4e", 0, 0.1804, 0.25], ["O", "8f", 0.054, 0.1737, 0.9585], ["O", "8f", 0.1574, 0.4324, 0.0636], ["O", "8f", 0.2148, 0.1849, 0.28]], "relaxed_in": "r²SCAN", "starting_structure": "a guess, made by putting other elements into another crystal's structure, and relaxing or resizing it with learned potentials"}, "values": {"electron_mass_mₑ": 5.6, "electron_masses_by_direction_mₑ": {"at 10° from c": 2.7, "at 10° from the normal to the bc plane": 6.7, "along b": "over 50"}, "electron_density_of_states_mass_mₑ": 10, "effective_density_of_conduction_states_at_300_K_per_cm3": 8.1e+20, "conduction_bottom_at": "near k = (0.68, 0.01, −0.1)", "distance_to_the_next_conduction_band_eV": 0.0, "hole_mass_mₑ": 3.4, "hole_masses_by_direction_mₑ": {"along [10−1]": 1.7, "along b": 5.1, "at 19° from [101]": 10}, "hole_density_of_states_mass_mₑ": 3.7, "effective_density_of_valence_states_at_300_K_per_cm3": 1.8e+20, "valence_top_at": "Γ", "distance_to_the_next_valence_band_eV": 0.23}, "ground_state": {"method": "r²SCAN", "program": "dft", "energy_above_hull_meV_per_atom": 0, "magnetic_order": "none"}, "notes_on_the_results": {"notes": ["Electrons, whose edge lies at a point near k = (0.68, 0.01, −0.1): 2.68 mₑ at 10° from c, 6.66 at 10° from the normal to the bc plane and 93 along b, with a harmonic mean of 5.61. Their density-of-states mass, with all bands and valleys, is 10.2 mₑ. At the edge's own wavevector, the next band lies 0.11 eV higher. Among the states within 0.1 eV of the edge, that vertical distance falls to zero.", "HSE06 puts the conduction bottom at Γ, so the electrons' masses may differ from these."], "on_the_method": {"known_error": "We have no test on bands as narrow as its electrons' and holes', whose masses depend strongly on the functional, and whose real carriers often hop as small polarons."}}, "run_times": {"this_property": ["r²SCAN single point with band energies, 5 runs (22 atoms, 32 k-points): from 13 s (bands at 55 k-points) to 40 s (bands at 320 k-points) on 16 vCPUs (AMD EPYC), summing to 2.2 min.", "r²SCAN single point with band energies (22 atoms, 32 k-points, bands at 1 k-point): 15 s on 4 vCPUs (AMD EPYC).", "BoltzTraP2, band interpolation and Boltzmann transport (22 atoms, 8 bands, 465 irreducible k-points): 5 s on 4 vCPUs (Intel Xeon).", "Together these used 36 vCPU-minutes."]}}